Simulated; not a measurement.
{"series": "Thermal ALD from Ni(CO)4 and SiHCl3 and then H2", "what_changes": "the film or its face", "about": "These values are gathered from the members' own records, and the series may have further members that aren't given here. A pair of members is compared in the methods that have both. The methods disagree on it if two put it in opposite orders, each by more than any stated margin, and it's otherwise too close to tell if one is within that margin. Signs are counted likewise. A percentage is null where the mean size is within the margin. Agreement between methods doesn't show that they're right.", "quantities": [{"quantity": "the lowest temperature at which the precursor by itself goes on depositing its metal, or a carbide, nitride, oxide or phosphide of it, in K", "methods_and_checks": ["Our own mean-field simulations of thermal ALD on one face of the film, every 25 °C from 50 to 650 °C, with rate constants from plane-wave DFT: rev-vdW-DF2's structures and vibrations, and each functional's single points. Doses are 10 Pa of the precursor for 2 s and 100 Pa of each co-reactant for 10 s. optB88-vdW is close kin to rev-vdW-DF2, and RPBE has no dispersion, which can give a molecule a false barrier to landing. The model has only the film's own surface and buries free carbon only where a quantity says so, so it can miss the decomposition that ends a real window. It assumes that by-products never return, so that an uphill cycle can run, that a dose of Si or B limits itself, and that just one layer of a compound film can react in a cycle, and mixes freely. It also assumes that H and a co-reactant's own species don't crowd the precursor's, though in DFT's layers they do. Many windows rest on that, so a note gives rev-vdW-DF2's value with shared crowding where it differs. Each cycle has its own list of steps, whose choice can change a carbon-bearing precursor's growth hundreds of times, and decide whether there is any. A full layer can jam, since a step's products need their whole size in it, which can give a false lack of growth. Growth can be very sensitive to those sizes: making one residue 7% smaller cut one cycle's a hundredfold, and giving fragments that differ only in H their own sizes, in place of one, moved some onsets by over 200 K, in several functionals alike. Growth counts as the film's where it's near its composition, the precursor doesn't go on depositing with its residues, and no one foreign solid stays favoured, with over one atom a nm² of its foreign elements on the face, through all the doses (in unlimited growth, the precursor's) of the last cycle, or of most of the last ones where they swing. One usually is after some dose, so a real film may be impure. Growth doesn't count as self-limited where a longer dose of the precursor, or of a co-reactant with Al or Zn, was found to raise the deposit steeply, to several layers. All four functionals put every checked deposition from a halide, a carbonyl or RuO4 too far uphill, by about half of its enthalpy's mean size, so a lack of growth, or etching, may be false even where they agree. This model missed our pass mark against published processes (70% of each outcome right, and temperatures within 50 K, better than guessing their median and 75% in order). So did an earlier version, whose cases guided its changes. It ran at its own doses, on flat faces, and is fitted to no case, but wasn't built blind to any. Growth counted, self-limited or not, at any temperature that the paper tried, unless one foreign solid stayed favoured. The figures are rev-vdW-DF2's. Its new cases are too few for a pass. Of 6 processes that grew the metal, it grew it in 3, but all of those are just old cases with one more dose. In 6 that grew an oxide or a nitride, it grew no metal, but nothing else either. For 7 precursors, its temperatures of decomposition were a mean 219 K from the published ones (42% of the absolute temperature; +162 K with its sign), or 120 K (23%; +40 K) if their carbon can become graphite, against 85 K for guessing their median. Many of the published ones are only upper bounds, and one is disputed. On the old cases, which are no test of the changes, it grew the metal in 19 of the 24 that did (RPBE in 4, and rev-vdW-DF2 in 2 if every adsorbate crowds every other), and wrongly in 3 of the 11 that didn't. It was off by 78 K (16%; +58 K) in 18 lowest reported temperatures of growth, against 47 K for guessing, and by 267 K (50%; +255 K) in 8 of decomposition, or 126 K (24%; +37 K) with graphite, against 86 K. Temperatures outside 50 to 650 °C count as those ends, and without graphite 9 of the 15 precursors didn't decompose below 650 °C. Most of the processes that grew the metal burn the ligands of Ru, Rh or Ir, and none confirms the model's growth from a chloride, or of a silicide or an aluminide. The model also missed our pass mark on published processes for Co, Cu, Ni, Pt, W and four nitrides, with no silicide or aluminide among them. They were listed beforehand, but the model was then changed after runs on closely related cycles, and a few weren't calculated. In rev-vdW-DF2 it grew the metal in 13 of 15 that did (7 if every adsorbate crowds every other, and 4 in RPBE), though two of those were only a Cu precursor's own decomposition. The count stayed at 13 until more of nitrogen's steps were added, which made it 14, but that came after these results had been seen, so the gain is no test. It grew the metal in just 2 of 12 more that had been set aside as poorer tests. It grew a conducting nitride in 2 of 10 that did, and only from 450 °C. Of 28 that gave an oxide, another nitride or nothing, it wrongly grew the conductor in 11 (4 with that crowding), and nothing in 14. With O₂ or O₃ as the only co-reactant, all 12 processes of Co, Cu, Ni and W really gave oxides, but it gave the metal in 7. It was off by a mean 122 K (23% of the absolute temperature; +89 K with its sign) in 11 lowest reported temperatures of growth, most of all on the nitrides, against 79 K for guessing their median. In 11 temperatures of decomposition, many only bounds and none on Cu or Ni, it was off by 264 K (51%; +264 K), or 135 K (26%; +84 K) with graphite, against 66 K. Those figures count as 650 °C the 2 that didn't grow below that, and the 7 that didn't decompose (1 with graphite)."], "members": [{"member": "NiSi(010)", "note": "Perhaps lower in rev-vdW-DF2 and optB88-vdW. Any metal from the precursor by itself grows at this compound face's rates, though it would soon cover the face, so such growth may be false. The precursor's carbon has no sink in the model's main runs, so any that stays shuts the face, and limits the growth by assumption. A lack of deposition by the precursor alone, or a window's upper end, is therefore no sign that it's stable. In the other limit, if its carbon can also become graphite with no barrier, which may be too easy, the precursor alone first goes on depositing at 50 °C in rev-vdW-DF2. Only bare C atoms and chains become graphite, so any other fragments can jam the face, and delay that by over 100 K. Near or below the simulated amounts of Ni*, DFT's layers rebuild the face or react, so their saturation is unsure, and a real face may go on reacting.", "rev-vdW-DF2": 323.0, "r²SCAN+rVV10": 348.0, "optB88-vdW": 323.0, "RPBE": 598.0}, {"member": "NiSi(111)", "note": "No temperature can be given in RPBE. Any metal from the precursor by itself grows at this compound face's rates, though it would soon cover the face, so such growth may be false. The precursor's carbon has no sink in the model's main runs, so any that stays shuts the face, and limits the growth by assumption. A lack of deposition by the precursor alone, or a window's upper end, is therefore no sign that it's stable. In the other limit, if its carbon can also become graphite with no barrier, which may be too easy, the precursor alone first goes on depositing at 250 °C in rev-vdW-DF2. Only bare C atoms and chains become graphite, so any other fragments can jam the face, and delay that by over 100 K.", "rev-vdW-DF2": 523.0, "r²SCAN+rVV10": 548.0, "optB88-vdW": 548.0}, {"member": "NiSi₂(111)", "note": "No temperature can be given in RPBE. With shared crowding, none. Any metal from the precursor by itself grows at this compound face's rates, though it would soon cover the face, so such growth may be false. The precursor's carbon has no sink in the model's main runs, so any that stays shuts the face, and limits the growth by assumption. A lack of deposition by the precursor alone, or a window's upper end, is therefore no sign that it's stable. In the other limit, if its carbon can also become graphite with no barrier, which may be too easy, the precursor alone first goes on depositing at 275 °C in rev-vdW-DF2. Only bare C atoms and chains become graphite, so any other fragments can jam the face, and delay that by over 100 K. Near or below the simulated amounts of Ni*, DFT's layers rebuild the face or react, so their saturation is unsure, and a real face may go on reacting.", "rev-vdW-DF2": 548.0, "r²SCAN+rVV10": 548.0, "optB88-vdW": 498.0}, {"member": "δ-Ni₂Si(100)", "note": "Perhaps lower in rev-vdW-DF2, r²SCAN+rVV10, optB88-vdW and RPBE. Any metal from the precursor by itself grows at this compound face's rates, though it would soon cover the face, so such growth may be false. The precursor's carbon has no sink in the model's main runs, so any that stays shuts the face, and limits the growth by assumption. A lack of deposition by the precursor alone, or a window's upper end, is therefore no sign that it's stable. In the other limit, if its carbon can also become graphite with no barrier, which may be too easy, the precursor alone first goes on depositing at 50 °C in rev-vdW-DF2. Only bare C atoms and chains become graphite, so any other fragments can jam the face, and delay that by over 100 K.", "rev-vdW-DF2": 323.0, "r²SCAN+rVV10": 323.0, "optB88-vdW": 323.0, "RPBE": 323.0}], "agreement": {"margin": 25.0, "all methods but RPBE": {"on_each_member's_sign": {"agree": 4, "disagree": 0}, "on_each_pair's_order": {"agree": 4, "disagree": 0, "too_close_to_tell": 2}}, "all methods": {"on_each_member's_sign": {"agree": 4, "disagree": 0}, "on_each_pair's_order": {"agree": 4, "disagree": 0, "too_close_to_tell": 2}}, "r²SCAN+rVV10 against rev-vdW-DF2": {"on_each_member's_sign": {"agree": 4, "disagree": 0}, "on_each_pair's_order": {"agree": 4, "disagree": 0, "too_close_to_tell": 2}, "mean_difference": 12.5, "mean_absolute_difference_as_percent_of_the_mean_size": 2.9, "mean_absolute_difference_in_changes_between_members_as_percent_of_their_mean_size": 11.4}, "optB88-vdW against rev-vdW-DF2": {"on_each_member's_sign": {"agree": 4, "disagree": 0}, "on_each_pair's_order": {"agree": 4, "disagree": 0, "too_close_to_tell": 2}, "mean_difference": -6.25, "mean_absolute_difference_as_percent_of_the_mean_size": 4.4, "mean_absolute_difference_in_changes_between_members_as_percent_of_their_mean_size": 25.7}, "RPBE against rev-vdW-DF2": {"on_each_member's_sign": {"agree": 2, "disagree": 0}, "on_each_pair's_order": {"agree": 0, "disagree": 0, "too_close_to_tell": 1}, "mean_difference": 138.0, "mean_absolute_difference_as_percent_of_the_mean_size": 42.6, "mean_absolute_difference_in_changes_between_members_as_percent_of_their_mean_size": null}}}, {"quantity": "the lowest temperature at which the precursor by itself goes on depositing if its carbon can also become graphite with no barrier, in K", "methods_and_checks": ["Our own mean-field simulations of thermal ALD on one face of the film, every 25 °C from 50 to 650 °C, with rate constants from plane-wave DFT: rev-vdW-DF2's structures and vibrations, and each functional's single points. Doses are 10 Pa of the precursor for 2 s and 100 Pa of each co-reactant for 10 s. optB88-vdW is close kin to rev-vdW-DF2, and RPBE has no dispersion, which can give a molecule a false barrier to landing. The model has only the film's own surface and buries free carbon only where a quantity says so, so it can miss the decomposition that ends a real window. It assumes that by-products never return, so that an uphill cycle can run, that a dose of Si or B limits itself, and that just one layer of a compound film can react in a cycle, and mixes freely. It also assumes that H and a co-reactant's own species don't crowd the precursor's, though in DFT's layers they do. Many windows rest on that, so a note gives rev-vdW-DF2's value with shared crowding where it differs. Each cycle has its own list of steps, whose choice can change a carbon-bearing precursor's growth hundreds of times, and decide whether there is any. A full layer can jam, since a step's products need their whole size in it, which can give a false lack of growth. Growth can be very sensitive to those sizes: making one residue 7% smaller cut one cycle's a hundredfold, and giving fragments that differ only in H their own sizes, in place of one, moved some onsets by over 200 K, in several functionals alike. Growth counts as the film's where it's near its composition, the precursor doesn't go on depositing with its residues, and no one foreign solid stays favoured, with over one atom a nm² of its foreign elements on the face, through all the doses (in unlimited growth, the precursor's) of the last cycle, or of most of the last ones where they swing. One usually is after some dose, so a real film may be impure. Growth doesn't count as self-limited where a longer dose of the precursor, or of a co-reactant with Al or Zn, was found to raise the deposit steeply, to several layers. All four functionals put every checked deposition from a halide, a carbonyl or RuO4 too far uphill, by about half of its enthalpy's mean size, so a lack of growth, or etching, may be false even where they agree. This model missed our pass mark against published processes (70% of each outcome right, and temperatures within 50 K, better than guessing their median and 75% in order). So did an earlier version, whose cases guided its changes. It ran at its own doses, on flat faces, and is fitted to no case, but wasn't built blind to any. Growth counted, self-limited or not, at any temperature that the paper tried, unless one foreign solid stayed favoured. The figures are rev-vdW-DF2's. Its new cases are too few for a pass. Of 6 processes that grew the metal, it grew it in 3, but all of those are just old cases with one more dose. In 6 that grew an oxide or a nitride, it grew no metal, but nothing else either. For 7 precursors, its temperatures of decomposition were a mean 219 K from the published ones (42% of the absolute temperature; +162 K with its sign), or 120 K (23%; +40 K) if their carbon can become graphite, against 85 K for guessing their median. Many of the published ones are only upper bounds, and one is disputed. On the old cases, which are no test of the changes, it grew the metal in 19 of the 24 that did (RPBE in 4, and rev-vdW-DF2 in 2 if every adsorbate crowds every other), and wrongly in 3 of the 11 that didn't. It was off by 78 K (16%; +58 K) in 18 lowest reported temperatures of growth, against 47 K for guessing, and by 267 K (50%; +255 K) in 8 of decomposition, or 126 K (24%; +37 K) with graphite, against 86 K. Temperatures outside 50 to 650 °C count as those ends, and without graphite 9 of the 15 precursors didn't decompose below 650 °C. Most of the processes that grew the metal burn the ligands of Ru, Rh or Ir, and none confirms the model's growth from a chloride, or of a silicide or an aluminide. The model also missed our pass mark on published processes for Co, Cu, Ni, Pt, W and four nitrides, with no silicide or aluminide among them. They were listed beforehand, but the model was then changed after runs on closely related cycles, and a few weren't calculated. In rev-vdW-DF2 it grew the metal in 13 of 15 that did (7 if every adsorbate crowds every other, and 4 in RPBE), though two of those were only a Cu precursor's own decomposition. The count stayed at 13 until more of nitrogen's steps were added, which made it 14, but that came after these results had been seen, so the gain is no test. It grew the metal in just 2 of 12 more that had been set aside as poorer tests. It grew a conducting nitride in 2 of 10 that did, and only from 450 °C. Of 28 that gave an oxide, another nitride or nothing, it wrongly grew the conductor in 11 (4 with that crowding), and nothing in 14. With O₂ or O₃ as the only co-reactant, all 12 processes of Co, Cu, Ni and W really gave oxides, but it gave the metal in 7. It was off by a mean 122 K (23% of the absolute temperature; +89 K with its sign) in 11 lowest reported temperatures of growth, most of all on the nitrides, against 79 K for guessing their median. In 11 temperatures of decomposition, many only bounds and none on Cu or Ni, it was off by 264 K (51%; +264 K), or 135 K (26%; +84 K) with graphite, against 66 K. Those figures count as 650 °C the 2 that didn't grow below that, and the 7 that didn't decompose (1 with graphite)."], "members": [{"member": "NiSi(010)", "note": "Perhaps lower in rev-vdW-DF2 and optB88-vdW. Any metal from the precursor by itself grows at this compound face's rates, though it would soon cover the face, so such growth may be false. The precursor's carbon has no sink in the model's main runs, so any that stays shuts the face, and limits the growth by assumption. A lack of deposition by the precursor alone, or a window's upper end, is therefore no sign that it's stable. In the other limit, if its carbon can also become graphite with no barrier, which may be too easy, the precursor alone first goes on depositing at 50 °C in rev-vdW-DF2. Only bare C atoms and chains become graphite, so any other fragments can jam the face, and delay that by over 100 K. Near or below the simulated amounts of Ni*, DFT's layers rebuild the face or react, so their saturation is unsure, and a real face may go on reacting.", "rev-vdW-DF2": 323.0, "r²SCAN+rVV10": 348.0, "optB88-vdW": 323.0, "RPBE": 598.0}, {"member": "NiSi(111)", "note": "No temperature can be given in RPBE. Any metal from the precursor by itself grows at this compound face's rates, though it would soon cover the face, so such growth may be false. The precursor's carbon has no sink in the model's main runs, so any that stays shuts the face, and limits the growth by assumption. A lack of deposition by the precursor alone, or a window's upper end, is therefore no sign that it's stable. In the other limit, if its carbon can also become graphite with no barrier, which may be too easy, the precursor alone first goes on depositing at 250 °C in rev-vdW-DF2. Only bare C atoms and chains become graphite, so any other fragments can jam the face, and delay that by over 100 K.", "rev-vdW-DF2": 523.0, "r²SCAN+rVV10": 548.0, "optB88-vdW": 548.0}, {"member": "NiSi₂(111)", "note": "No temperature can be given in RPBE. With shared crowding, none. Any metal from the precursor by itself grows at this compound face's rates, though it would soon cover the face, so such growth may be false. The precursor's carbon has no sink in the model's main runs, so any that stays shuts the face, and limits the growth by assumption. A lack of deposition by the precursor alone, or a window's upper end, is therefore no sign that it's stable. In the other limit, if its carbon can also become graphite with no barrier, which may be too easy, the precursor alone first goes on depositing at 275 °C in rev-vdW-DF2. Only bare C atoms and chains become graphite, so any other fragments can jam the face, and delay that by over 100 K. Near or below the simulated amounts of Ni*, DFT's layers rebuild the face or react, so their saturation is unsure, and a real face may go on reacting.", "rev-vdW-DF2": 548.0, "r²SCAN+rVV10": 548.0, "optB88-vdW": 498.0}, {"member": "δ-Ni₂Si(100)", "note": "Perhaps lower in rev-vdW-DF2, r²SCAN+rVV10, optB88-vdW and RPBE. Any metal from the precursor by itself grows at this compound face's rates, though it would soon cover the face, so such growth may be false. The precursor's carbon has no sink in the model's main runs, so any that stays shuts the face, and limits the growth by assumption. A lack of deposition by the precursor alone, or a window's upper end, is therefore no sign that it's stable. In the other limit, if its carbon can also become graphite with no barrier, which may be too easy, the precursor alone first goes on depositing at 50 °C in rev-vdW-DF2. Only bare C atoms and chains become graphite, so any other fragments can jam the face, and delay that by over 100 K.", "rev-vdW-DF2": 323.0, "r²SCAN+rVV10": 323.0, "optB88-vdW": 323.0, "RPBE": 323.0}], "agreement": {"margin": 25.0, "all methods but RPBE": {"on_each_member's_sign": {"agree": 4, "disagree": 0}, "on_each_pair's_order": {"agree": 4, "disagree": 0, "too_close_to_tell": 2}}, "all methods": {"on_each_member's_sign": {"agree": 4, "disagree": 0}, "on_each_pair's_order": {"agree": 4, "disagree": 0, "too_close_to_tell": 2}}, "r²SCAN+rVV10 against rev-vdW-DF2": {"on_each_member's_sign": {"agree": 4, "disagree": 0}, "on_each_pair's_order": {"agree": 4, "disagree": 0, "too_close_to_tell": 2}, "mean_difference": 12.5, "mean_absolute_difference_as_percent_of_the_mean_size": 2.9, "mean_absolute_difference_in_changes_between_members_as_percent_of_their_mean_size": 11.4}, "optB88-vdW against rev-vdW-DF2": {"on_each_member's_sign": {"agree": 4, "disagree": 0}, "on_each_pair's_order": {"agree": 4, "disagree": 0, "too_close_to_tell": 2}, "mean_difference": -6.25, "mean_absolute_difference_as_percent_of_the_mean_size": 4.4, "mean_absolute_difference_in_changes_between_members_as_percent_of_their_mean_size": 25.7}, "RPBE against rev-vdW-DF2": {"on_each_member's_sign": {"agree": 2, "disagree": 0}, "on_each_pair's_order": {"agree": 0, "disagree": 0, "too_close_to_tell": 1}, "mean_difference": 138.0, "mean_absolute_difference_as_percent_of_the_mean_size": 42.6, "mean_absolute_difference_in_changes_between_members_as_percent_of_their_mean_size": null}}}, {"quantity": "the width of the film's window of self-limited growth up to 400 °C, in K (25 for each temperature in it)", "methods_and_checks": ["Our own mean-field simulations of thermal ALD on one face of the film, every 25 °C from 50 to 650 °C, with rate constants from plane-wave DFT: rev-vdW-DF2's structures and vibrations, and each functional's single points. Doses are 10 Pa of the precursor for 2 s and 100 Pa of each co-reactant for 10 s. optB88-vdW is close kin to rev-vdW-DF2, and RPBE has no dispersion, which can give a molecule a false barrier to landing. The model has only the film's own surface and buries free carbon only where a quantity says so, so it can miss the decomposition that ends a real window. It assumes that by-products never return, so that an uphill cycle can run, that a dose of Si or B limits itself, and that just one layer of a compound film can react in a cycle, and mixes freely. It also assumes that H and a co-reactant's own species don't crowd the precursor's, though in DFT's layers they do. Many windows rest on that, so a note gives rev-vdW-DF2's value with shared crowding where it differs. Each cycle has its own list of steps, whose choice can change a carbon-bearing precursor's growth hundreds of times, and decide whether there is any. A full layer can jam, since a step's products need their whole size in it, which can give a false lack of growth. Growth can be very sensitive to those sizes: making one residue 7% smaller cut one cycle's a hundredfold, and giving fragments that differ only in H their own sizes, in place of one, moved some onsets by over 200 K, in several functionals alike. Growth counts as the film's where it's near its composition, the precursor doesn't go on depositing with its residues, and no one foreign solid stays favoured, with over one atom a nm² of its foreign elements on the face, through all the doses (in unlimited growth, the precursor's) of the last cycle, or of most of the last ones where they swing. One usually is after some dose, so a real film may be impure. Growth doesn't count as self-limited where a longer dose of the precursor, or of a co-reactant with Al or Zn, was found to raise the deposit steeply, to several layers. All four functionals put every checked deposition from a halide, a carbonyl or RuO4 too far uphill, by about half of its enthalpy's mean size, so a lack of growth, or etching, may be false even where they agree. This model missed our pass mark against published processes (70% of each outcome right, and temperatures within 50 K, better than guessing their median and 75% in order). So did an earlier version, whose cases guided its changes. It ran at its own doses, on flat faces, and is fitted to no case, but wasn't built blind to any. Growth counted, self-limited or not, at any temperature that the paper tried, unless one foreign solid stayed favoured. The figures are rev-vdW-DF2's. Its new cases are too few for a pass. Of 6 processes that grew the metal, it grew it in 3, but all of those are just old cases with one more dose. In 6 that grew an oxide or a nitride, it grew no metal, but nothing else either. For 7 precursors, its temperatures of decomposition were a mean 219 K from the published ones (42% of the absolute temperature; +162 K with its sign), or 120 K (23%; +40 K) if their carbon can become graphite, against 85 K for guessing their median. Many of the published ones are only upper bounds, and one is disputed. On the old cases, which are no test of the changes, it grew the metal in 19 of the 24 that did (RPBE in 4, and rev-vdW-DF2 in 2 if every adsorbate crowds every other), and wrongly in 3 of the 11 that didn't. It was off by 78 K (16%; +58 K) in 18 lowest reported temperatures of growth, against 47 K for guessing, and by 267 K (50%; +255 K) in 8 of decomposition, or 126 K (24%; +37 K) with graphite, against 86 K. Temperatures outside 50 to 650 °C count as those ends, and without graphite 9 of the 15 precursors didn't decompose below 650 °C. Most of the processes that grew the metal burn the ligands of Ru, Rh or Ir, and none confirms the model's growth from a chloride, or of a silicide or an aluminide. The model also missed our pass mark on published processes for Co, Cu, Ni, Pt, W and four nitrides, with no silicide or aluminide among them. They were listed beforehand, but the model was then changed after runs on closely related cycles, and a few weren't calculated. In rev-vdW-DF2 it grew the metal in 13 of 15 that did (7 if every adsorbate crowds every other, and 4 in RPBE), though two of those were only a Cu precursor's own decomposition. The count stayed at 13 until more of nitrogen's steps were added, which made it 14, but that came after these results had been seen, so the gain is no test. It grew the metal in just 2 of 12 more that had been set aside as poorer tests. It grew a conducting nitride in 2 of 10 that did, and only from 450 °C. Of 28 that gave an oxide, another nitride or nothing, it wrongly grew the conductor in 11 (4 with that crowding), and nothing in 14. With O₂ or O₃ as the only co-reactant, all 12 processes of Co, Cu, Ni and W really gave oxides, but it gave the metal in 7. It was off by a mean 122 K (23% of the absolute temperature; +89 K with its sign) in 11 lowest reported temperatures of growth, most of all on the nitrides, against 79 K for guessing their median. In 11 temperatures of decomposition, many only bounds and none on Cu or Ni, it was off by 264 K (51%; +264 K), or 135 K (26%; +84 K) with graphite, against 66 K. Those figures count as 650 °C the 2 that didn't grow below that, and the 7 that didn't decompose (1 with graphite)."], "members": [{"member": "NiSi(010)", "note": "Any metal from the precursor by itself grows at this compound face's rates, though it would soon cover the face, so such growth may be false. The precursor's carbon has no sink in the model's main runs, so any that stays shuts the face, and limits the growth by assumption. A lack of deposition by the precursor alone, or a window's upper end, is therefore no sign that it's stable. In the other limit, if its carbon can also become graphite with no barrier, which may be too easy, the precursor alone first goes on depositing at 50 °C in rev-vdW-DF2. Only bare C atoms and chains become graphite, so any other fragments can jam the face, and delay that by over 100 K. NiCl2 leaves as fast as its vapour pressure in the model allows at 325 to 425 °C in r²SCAN+rVV10. That rate is an upper bound, and the pressure can be several powers of ten off, so any etching, onset or end of growth there is unsure. Near or below the simulated amounts of Ni*, DFT's layers rebuild the face or react, so their saturation is unsure, and a real face may go on reacting.", "rev-vdW-DF2": 0.0, "r²SCAN+rVV10": 0.0, "optB88-vdW": 0.0, "RPBE": 0.0}, {"member": "NiSi(111)", "note": "Any metal from the precursor by itself grows at this compound face's rates, though it would soon cover the face, so such growth may be false. The precursor's carbon has no sink in the model's main runs, so any that stays shuts the face, and limits the growth by assumption. A lack of deposition by the precursor alone, or a window's upper end, is therefore no sign that it's stable. In the other limit, if its carbon can also become graphite with no barrier, which may be too easy, the precursor alone first goes on depositing at 250 °C in rev-vdW-DF2. Only bare C atoms and chains become graphite, so any other fragments can jam the face, and delay that by over 100 K.", "rev-vdW-DF2": 0.0, "r²SCAN+rVV10": 0.0, "optB88-vdW": 0.0, "RPBE": 0.0}, {"member": "NiSi₂(111)", "note": "Any metal from the precursor by itself grows at this compound face's rates, though it would soon cover the face, so such growth may be false. The precursor's carbon has no sink in the model's main runs, so any that stays shuts the face, and limits the growth by assumption. A lack of deposition by the precursor alone, or a window's upper end, is therefore no sign that it's stable. In the other limit, if its carbon can also become graphite with no barrier, which may be too easy, the precursor alone first goes on depositing at 275 °C in rev-vdW-DF2. Only bare C atoms and chains become graphite, so any other fragments can jam the face, and delay that by over 100 K. Near or below the simulated amounts of Ni* and Cl*, DFT's layers rebuild the face or react, so their saturation is unsure, and a real face may go on reacting.", "rev-vdW-DF2": 0.0, "r²SCAN+rVV10": 0.0, "optB88-vdW": 0.0, "RPBE": 0.0}, {"member": "δ-Ni₂Si(100)", "note": "Any metal from the precursor by itself grows at this compound face's rates, though it would soon cover the face, so such growth may be false. The precursor's carbon has no sink in the model's main runs, so any that stays shuts the face, and limits the growth by assumption. A lack of deposition by the precursor alone, or a window's upper end, is therefore no sign that it's stable. In the other limit, if its carbon can also become graphite with no barrier, which may be too easy, the precursor alone first goes on depositing at 50 °C in rev-vdW-DF2. Only bare C atoms and chains become graphite, so any other fragments can jam the face, and delay that by over 100 K. NiCl2 leaves as fast as its vapour pressure in the model allows at 325 to 600 °C in r²SCAN+rVV10. That rate is an upper bound, and the pressure can be several powers of ten off, so any etching, onset or end of growth there is unsure.", "rev-vdW-DF2": 0.0, "r²SCAN+rVV10": 0.0, "optB88-vdW": 0.0, "RPBE": 0.0}], "agreement": {"margin": 25.0, "all methods but RPBE": {"on_each_member's_sign": {"agree": 0, "disagree": 0, "too_close_to_tell": 4}, "on_each_pair's_order": {"agree": 0, "disagree": 0, "too_close_to_tell": 6}}, "all methods": {"on_each_member's_sign": {"agree": 0, "disagree": 0, "too_close_to_tell": 4}, "on_each_pair's_order": {"agree": 0, "disagree": 0, "too_close_to_tell": 6}}, "r²SCAN+rVV10 against rev-vdW-DF2": {"on_each_member's_sign": {"agree": 0, "disagree": 0, "too_close_to_tell": 4}, "on_each_pair's_order": {"agree": 0, "disagree": 0, "too_close_to_tell": 6}, "mean_difference": 0.0, "mean_absolute_difference_as_percent_of_the_mean_size": null, "mean_absolute_difference_in_changes_between_members_as_percent_of_their_mean_size": null}, "optB88-vdW against rev-vdW-DF2": {"on_each_member's_sign": {"agree": 0, "disagree": 0, "too_close_to_tell": 4}, "on_each_pair's_order": {"agree": 0, "disagree": 0, "too_close_to_tell": 6}, "mean_difference": 0.0, "mean_absolute_difference_as_percent_of_the_mean_size": null, "mean_absolute_difference_in_changes_between_members_as_percent_of_their_mean_size": null}, "RPBE against rev-vdW-DF2": {"on_each_member's_sign": {"agree": 0, "disagree": 0, "too_close_to_tell": 4}, "on_each_pair's_order": {"agree": 0, "disagree": 0, "too_close_to_tell": 6}, "mean_difference": 0.0, "mean_absolute_difference_as_percent_of_the_mean_size": null, "mean_absolute_difference_in_changes_between_members_as_percent_of_their_mean_size": null}}}]}